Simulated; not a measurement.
{"step": "MoO(NH)(OH)* → Mo(NH)(OH)* + O*", "face": "β-Mo₂N(001)", "method": "r²SCAN+rVV10 single points in two plane-wave PAW programs, our DFT code and VASP 6.6.1 (at 600 eV, mostly on its GW or hard potentials, with real-space projectors and from a rough start in RPBE), on a saddle and the minima on its two sides, as rev-vdW-DF2 made them from a learned potential's path. They share the slab of 108 atoms, the k-mesh and the smearing. Both values are without spin, so that they can be compared. rev-vdW-DF2 found no moment at the saddle, though r²SCAN may have a lower, magnetic state. The minima needn't be the lowest states of the reactants and products, and a star marks what is adsorbed. This tests the programs, and says nothing of the functional's own error.", "bonded": {"before": "Mo to 4 Mo; N to 1 Mo; O to 1 Mo (×2)", "top": "Mo to 4 Mo; N to 1 Mo; O to 1 Mo (×2)", "after": "Mo to 4 Mo; N to 1 Mo; O to 1 Mo; O to 2 Mo"}, "top_above_the_minimum_before_it_eV": {"our DFT code": 0.741, "VASP": 0.744, "difference": "0.003 eV, 0.4% of their mean size"}, "top_above_the_minimum_after_it_eV": {"our DFT code": 0.302, "VASP": 0.3, "difference": "0.002 eV, 0.7% of their mean size"}, "run_times": ["r²SCAN+rVV10 single point on a slab in our DFT code, with a search for lower electronic states, 3 runs (114 atoms): 265 to 468 s each on 16 vCPUs (AMD EPYC, Intel Xeon)."]}